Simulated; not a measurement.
{"series": "Diffusion of Sc along grain boundaries of Rh (fcc)", "what_changes": "the boundary", "about": "These values are gathered from the members' own records, and the series may have further members that aren't given here. A pair of members is compared in the methods that have both. The methods disagree on it if two put it in opposite orders, each by more than any stated margin, and it's otherwise too close to tell if one is within that margin. Signs are counted likewise. A percentage is null where the mean size is within the margin. Agreement between methods doesn't show that they're right.", "quantities": [{"quantity": "activation energy in the easiest direction, in eV", "methods_and_checks": ["r²SCAN forms and saddles in the DFT code, from a learned potential's search, with the other methods as single points on those structures, scaled to their own lattices. They're at 0 K, with one defect in a small periodic cell. Each activation energy counts from the lowest state in its own cell, so a boundary that binds the mover can have a higher one than the crystal and still carry more. H, B, C, N and O were made to travel only as interstitials. This sort missed its lab check, of activation energies in metals. Differences between guests in one metal were off by 0.41 eV, or 148% of their measured size. Differences between metals' self-diffusion were off by 0.50 eV, or 54% of their measured size. Most guests' measurements are of the triple product, which includes segregation, and were compared with the route's top over the guest in the perfect crystal. The median of three of our higher-energy boundaries stood for a polycrystal. Each was taken in its easiest direction, though a real polycrystal needs the harder ones too."], "members": [{"member": "Σ11 (113)[1-10] symmetric tilt boundary", "r²SCAN": 2.42, "PBEsol": 2.65, "RPBE": 2.24}, {"member": "Σ5 (210)[001] symmetric tilt boundary", "note": "For Sc in place of Rh, with one Rh vacancy, at the boundary: in this narrow cell it can travel through its periodic image, by a closed row of displaced atoms or by leaving a part of itself behind, which is no lone defect's route. Such forms, and the hops whose proposed paths do so, were set aside. ", "r²SCAN": 2.36, "PBEsol": 2.59, "RPBE": 2.16}, {"member": "Σ5 (310)[001] symmetric tilt boundary", "note": "For Sc as an interstitial, or on a site beside an interstitial Rh atom, at the boundary: its highest hop along [001] moves 7 atoms at once, by 9.2 Å in all, in a cell only 9.7 Å wide, so its barrier may depend on that width.", "r²SCAN": 2.13, "PBEsol": 2.25, "RPBE": 1.97}], "agreement": {"margin": 0.05, "all methods": {"on_each_member's_sign": {"agree": 3, "disagree": 0}, "on_each_pair's_order": {"agree": 3, "disagree": 0}}, "PBEsol against r²SCAN": {"on_each_member's_sign": {"agree": 3, "disagree": 0}, "on_each_pair's_order": {"agree": 3, "disagree": 0}, "mean_difference": 0.193, "mean_absolute_difference_as_percent_of_the_mean_size": 8.4, "mean_absolute_difference_in_changes_between_members_as_percent_of_their_mean_size": 37.9}, "RPBE against r²SCAN": {"on_each_member's_sign": {"agree": 3, "disagree": 0}, "on_each_pair's_order": {"agree": 3, "disagree": 0}, "mean_difference": -0.18, "mean_absolute_difference_as_percent_of_the_mean_size": 7.8, "mean_absolute_difference_in_changes_between_members_as_percent_of_their_mean_size": 13.8}}}, {"quantity": "segregation energy of the lowest state, in eV (negative where it's bound)", "methods_and_checks": ["r²SCAN forms and saddles in the DFT code, from a learned potential's search, with the other methods as single points on those structures, scaled to their own lattices. They're at 0 K, with one defect in a small periodic cell. Each activation energy counts from the lowest state in its own cell, so a boundary that binds the mover can have a higher one than the crystal and still carry more. H, B, C, N and O were made to travel only as interstitials. This sort missed its lab check, of activation energies in metals. Differences between guests in one metal were off by 0.41 eV, or 148% of their measured size. Differences between metals' self-diffusion were off by 0.50 eV, or 54% of their measured size. Most guests' measurements are of the triple product, which includes segregation, and were compared with the route's top over the guest in the perfect crystal. The median of three of our higher-energy boundaries stood for a polycrystal. Each was taken in its easiest direction, though a real polycrystal needs the harder ones too."], "members": [{"member": "Σ11 (113)[1-10] symmetric tilt boundary", "r²SCAN": -0.24, "PBEsol": -0.27, "RPBE": -0.24}, {"member": "Σ5 (210)[001] symmetric tilt boundary", "note": "For Sc in place of Rh, with one Rh vacancy, at the boundary: in this narrow cell it can travel through its periodic image, by a closed row of displaced atoms or by leaving a part of itself behind, which is no lone defect's route. Such forms, and the hops whose proposed paths do so, were set aside. ", "r²SCAN": -0.54, "PBEsol": -0.63, "RPBE": -0.56}, {"member": "Σ5 (310)[001] symmetric tilt boundary", "note": "For Sc as an interstitial, or on a site beside an interstitial Rh atom, at the boundary: its highest hop along [001] moves 7 atoms at once, by 9.2 Å in all, in a cell only 9.7 Å wide, so its barrier may depend on that width.", "r²SCAN": -0.77, "PBEsol": -0.88, "RPBE": -0.76}], "agreement": {"margin": 0.05, "all methods": {"on_each_member's_sign": {"agree": 3, "disagree": 0}, "on_each_pair's_order": {"agree": 3, "disagree": 0}}, "PBEsol against r²SCAN": {"on_each_member's_sign": {"agree": 3, "disagree": 0}, "on_each_pair's_order": {"agree": 3, "disagree": 0}, "mean_difference": -0.0767, "mean_absolute_difference_as_percent_of_the_mean_size": 14.8, "mean_absolute_difference_in_changes_between_members_as_percent_of_their_mean_size": 15.1}, "RPBE against r²SCAN": {"on_each_member's_sign": {"agree": 3, "disagree": 0}, "on_each_pair's_order": {"agree": 3, "disagree": 0}, "mean_difference": -0.00333, "mean_absolute_difference_as_percent_of_the_mean_size": 1.9, "mean_absolute_difference_in_changes_between_members_as_percent_of_their_mean_size": 5.7}}}, {"quantity": "activation energy in the easiest direction less the perfect crystal's, in eV", "methods_and_checks": ["r²SCAN forms and saddles in the DFT code, from a learned potential's search, with the other methods as single points on those structures, scaled to their own lattices. They're at 0 K, with one defect in a small periodic cell. Each activation energy counts from the lowest state in its own cell, so a boundary that binds the mover can have a higher one than the crystal and still carry more. H, B, C, N and O were made to travel only as interstitials. This sort missed its lab check, of activation energies in metals. Differences between guests in one metal were off by 0.41 eV, or 148% of their measured size. Differences between metals' self-diffusion were off by 0.50 eV, or 54% of their measured size. Most guests' measurements are of the triple product, which includes segregation, and were compared with the route's top over the guest in the perfect crystal. The median of three of our higher-energy boundaries stood for a polycrystal. Each was taken in its easiest direction, though a real polycrystal needs the harder ones too."], "members": [{"member": "Σ11 (113)[1-10] symmetric tilt boundary", "r²SCAN": -1.09, "PBEsol": -1.2, "RPBE": -1.0}, {"member": "Σ5 (210)[001] symmetric tilt boundary", "note": "For Sc in place of Rh, with one Rh vacancy, at the boundary: in this narrow cell it can travel through its periodic image, by a closed row of displaced atoms or by leaving a part of itself behind, which is no lone defect's route. Such forms, and the hops whose proposed paths do so, were set aside. ", "r²SCAN": -1.15, "PBEsol": -1.26, "RPBE": -1.08}, {"member": "Σ5 (310)[001] symmetric tilt boundary", "note": "For Sc as an interstitial, or on a site beside an interstitial Rh atom, at the boundary: its highest hop along [001] moves 7 atoms at once, by 9.2 Å in all, in a cell only 9.7 Å wide, so its barrier may depend on that width.", "r²SCAN": -1.38, "PBEsol": -1.6, "RPBE": -1.27}], "agreement": {"margin": 0.05, "all methods": {"on_each_member's_sign": {"agree": 3, "disagree": 0}, "on_each_pair's_order": {"agree": 3, "disagree": 0}}, "PBEsol against r²SCAN": {"on_each_member's_sign": {"agree": 3, "disagree": 0}, "on_each_pair's_order": {"agree": 3, "disagree": 0}, "mean_difference": -0.147, "mean_absolute_difference_as_percent_of_the_mean_size": 12.2, "mean_absolute_difference_in_changes_between_members_as_percent_of_their_mean_size": 37.9}, "RPBE against r²SCAN": {"on_each_member's_sign": {"agree": 3, "disagree": 0}, "on_each_pair's_order": {"agree": 3, "disagree": 0}, "mean_difference": 0.09, "mean_absolute_difference_as_percent_of_the_mean_size": 7.5, "mean_absolute_difference_in_changes_between_members_as_percent_of_their_mean_size": 13.8}}}, {"quantity": "activation energy of that mover's dilute flux in the easiest direction less the perfect crystal's, in eV (with the segregation energy counted)", "methods_and_checks": ["r²SCAN forms and saddles in the DFT code, from a learned potential's search, with the other methods as single points on those structures, scaled to their own lattices. They're at 0 K, with one defect in a small periodic cell. Each activation energy counts from the lowest state in its own cell, so a boundary that binds the mover can have a higher one than the crystal and still carry more. H, B, C, N and O were made to travel only as interstitials. This sort missed its lab check, of activation energies in metals. Differences between guests in one metal were off by 0.41 eV, or 148% of their measured size. Differences between metals' self-diffusion were off by 0.50 eV, or 54% of their measured size. Most guests' measurements are of the triple product, which includes segregation, and were compared with the route's top over the guest in the perfect crystal. The median of three of our higher-energy boundaries stood for a polycrystal. Each was taken in its easiest direction, though a real polycrystal needs the harder ones too."], "members": [{"member": "Σ11 (113)[1-10] symmetric tilt boundary", "r²SCAN": -1.33, "PBEsol": -1.47, "RPBE": -1.24}, {"member": "Σ5 (210)[001] symmetric tilt boundary", "note": "For Sc in place of Rh, with one Rh vacancy, at the boundary: in this narrow cell it can travel through its periodic image, by a closed row of displaced atoms or by leaving a part of itself behind, which is no lone defect's route. Such forms, and the hops whose proposed paths do so, were set aside. ", "r²SCAN": -1.69, "PBEsol": -1.89, "RPBE": -1.64}, {"member": "Σ5 (310)[001] symmetric tilt boundary", "note": "For Sc as an interstitial, or on a site beside an interstitial Rh atom, at the boundary: its highest hop along [001] moves 7 atoms at once, by 9.2 Å in all, in a cell only 9.7 Å wide, so its barrier may depend on that width.", "r²SCAN": -2.16, "PBEsol": -2.48, "RPBE": -2.04}], "agreement": {"margin": 0.05, "all methods": {"on_each_member's_sign": {"agree": 3, "disagree": 0}, "on_each_pair's_order": {"agree": 3, "disagree": 0}}, "PBEsol against r²SCAN": {"on_each_member's_sign": {"agree": 3, "disagree": 0}, "on_each_pair's_order": {"agree": 3, "disagree": 0}, "mean_difference": -0.22, "mean_absolute_difference_as_percent_of_the_mean_size": 12.7, "mean_absolute_difference_in_changes_between_members_as_percent_of_their_mean_size": 21.7}, "RPBE against r²SCAN": {"on_each_member's_sign": {"agree": 3, "disagree": 0}, "on_each_pair's_order": {"agree": 3, "disagree": 0}, "mean_difference": 0.0867, "mean_absolute_difference_as_percent_of_the_mean_size": 5.0, "mean_absolute_difference_in_changes_between_members_as_percent_of_their_mean_size": 8.4}}}]}